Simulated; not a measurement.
{"subject": "Diffusion of N along the Σ3 (112)[1-10] symmetric tilt boundary of Cu (fcc)", "series": ["Solutes and the host's own atoms diffusing along the Σ3 (112)[1-10] symmetric tilt boundary of Cu (fcc), in which the moving element changes", "Diffusion of N along grain boundaries of Cu (fcc), in which the boundary changes", "Diffusion of N along the Σ3 (112)[1-10] symmetric tilt boundary of metals, in which the host changes"], "method": "Plane-wave PAW r²SCAN, at a cutoff of 510 eV, with no spin–orbit coupling, zero-point energy, tunnelling or entropy. The periodic cell has 232 sites and one defect, 8.0 Å from its images. Its size is fixed, as are the atoms at its second boundary, 21.3 Å away. The perfect crystal's cell has 108 sites, and meshes that are about as dense. A learned potential proposed the defect's forms and the hops between them, some of several atoms at once, within about 4.5 Å of the boundary. An optimiser of ours then relaxed on r²SCAN's forces the forms that might be lowest, and the forms and saddles of the lowest routes, aiming at 0.03 eV/Å, on 6 k-points and with a Gaussian smearing of 0.25 eV. Those runs had no spin. Hops in which atoms pass from site to site in a ring round the cell were left out. Each relaxed hop was traced from end to end, in steps that move no atom by more than about 1 Å, so a short one may have no points but its ends and its top. No frequencies were calculated. Each energy is a single point on 21 k-points, with a search for lower electronic states, extrapolated from a smearing of 0.15 eV. There the program solves a few k-points and interpolates to the rest, and the search's trials take a coarser mesh. The other methods are such single points on r²SCAN's deciding structures, on 21 k-points, scaled to their own volume of Cu: PBEsol (480 eV, lengths × 0.9964) and RPBE (480 eV, lengths × 1.0269). Lengths, charges and moments are r²SCAN's. A route is a chain of hops that carries N on without end, at least partly along the named direction, and its migration barrier is its highest point over that defect's lowest form. Each activation energy counts from the lowest state in its own cell, so where the boundary binds the mover it can have a higher one than the crystal and still carry more. An activation energy adds the cost of forming that defect from the lowest state of N in the same cell, with the host's atoms taken from or given to the perfect crystal. N was made to travel only as an interstitial.", "known_errors": "In random cases without a gap, a second search, twice as hard and on another potential, changed the easiest direction's value by 0.03 eV on average (2% of the mean value), and by over 0.1 eV in 4 of 32, and the other direction's by 0.02 eV on average (1% of the mean value), and by over 0.1 eV in 3 of 32. In tests, mostly of metals' grain boundaries, a new search in a cell of about twice the area changed the easiest direction's value by 0.15 eV on average (8% of the mean value), and by over 0.1 eV in 7 of 12, and the other direction's by 0.13 eV on average (6% of the mean value), and by over 0.1 eV in 3 of 11. One ordered boundary or interface at 0 K isn't a real one, which is more disordered and has many routes.", "lab_check": "This sort missed its lab check, of activation energies in metals. Differences between guests in one metal were off by 0.41 eV, or 148% of their measured size. Differences between metals' self-diffusion were off by 0.50 eV, or 54% of their measured size. Most guests' measurements are of the triple product, which includes segregation, and were compared with the route's top over the guest in the perfect crystal. The median of three of our higher-energy boundaries stood for a polycrystal. Each was taken in its easiest direction, though a real polycrystal needs the harder ones too.", "clean_boundary": {"method": "r²SCAN", "crystal": "fcc", "sigma": 3, "disorientation_deg": 60.0, "energy_J_m2": 0.657, "excess_volume_A": 0.1, "work_of_separation_J_m2": 2.94, "roomiest_hole_radius_A": 1.91, "roomiest_hole_radius_in_the_bulk_A": 1.79, "repeat_in_coincidence_cells": 1, "found_by": "A search of 1,000 trials on interatomic potentials, ranked by the learned PET-MAD, varied the grains' slide, the boundary's number of atoms and its repeat, at the crystal's composition. r²SCAN relaxed the lowest candidates, and this is the lowest of those that ended soundly, or the simplest that ties with it."}, "doubts": ["Some of these results are doubtful; see the notes after them."], "in_the_perfect_crystal": [{"defect": "N on a site", "searched": {"PET-MAD": {"starts": 5, "forms": 1}, "r²SCAN": {"forms": 1}}, "forms": [{"form": "A", "N": {"neighbours_A": {"Cu": [1.88, 1.89, 1.89, 1.89, 1.98]}, "next_atom_beyond_those_A": 3.03, "Voronoi_volume_A3": 9.6, "from_the_nearest_Cu_site_A": 1.63, "Bader_charge_e": -1.16}, "over_the_lowest_form_eV": {"r²SCAN": 0.0}}], "lowest_form_over_the_lowest_state_of_N_here_eV": {"r²SCAN": 0.8, "PBEsol": 0.87, "RPBE": 0.69}}, {"defect": "N as an interstitial", "searched": {"PET-MAD": {"starts": 23, "forms": 2, "paths": 8}, "r²SCAN": {"forms": 2, "paths": 1, "further_tops_looked_at": 3}}, "forms": [{"form": "A", "N": {"neighbours_A": {"Cu": [1.91, 1.91, 1.91, 1.91, 1.91, 1.92]}, "next_atom_beyond_those_A": 3.14, "Voronoi_volume_A3": 7.0, "Bader_charge_e": -1.26}, "over_the_lowest_form_eV": {"r²SCAN": 0.0}}, {"form": "B", "N": {"neighbours_A": {"Cu": [1.81, 1.81, 1.81, 1.82]}, "next_atom_beyond_those_A": 2.98, "Voronoi_volume_A3": 8.7, "Bader_charge_e": -1.09}, "over_the_lowest_form_eV": {"r²SCAN": 1.08}}], "lowest_form_over_the_lowest_state_of_N_here_eV": {"r²SCAN": 0.0, "PBEsol": 0.0, "RPBE": 0.0}, "main_hops": [{"hop": 1, "between_forms": ["A", "B"], "atoms_that_move_A": [["N", 1.55]], "N_at_the_top": {"neighbours_A": {"Cu": [1.81, 1.81, 1.81, 1.82]}, "next_atom_beyond_those_A": 2.98, "Voronoi_volume_A3": 8.7, "Bader_charge_e": -1.09}, "top": "Its higher end, as no barrier was found between the two.", "top_over_its_two_ends_eV": {"r²SCAN": [1.08, 0.0]}, "top_over_the_lowest_form_eV": {"r²SCAN": 1.08}}], "lowest_route_in_any_direction": {"hops_in_a_repeat": 2, "repeat_A": 2.53, "highest_hop": 1, "migration_barrier_eV": {"r²SCAN": 1.08, "PBEsol": 1.08, "RPBE": 0.86}}}], "at_the_boundary": [{"defect": "N on a site", "searched": {"PET-MAD": {"starts": 28, "forms": 14}, "r²SCAN": {"forms": 2}}, "forms": [{"form": "A", "N": {"height_A": 0.13, "neighbours_A": {"Cu": [1.91, 1.91, 1.91, 1.91, 1.94]}, "next_atom_beyond_those_A": 3.0, "Voronoi_volume_A3": 9.3, "from_the_nearest_Cu_site_A": 1.75, "Bader_charge_e": -1.16}, "over_the_lowest_form_eV": {"r²SCAN": 0.0}}], "lowest_form_over_the_lowest_state_of_N_here_eV": {"r²SCAN": 0.52, "PBEsol": 0.59, "RPBE": 0.43}}, {"defect": "N as an interstitial", "searched": {"PET-MAD": {"starts": 97, "forms": 21, "paths": 186}, "r²SCAN": {"forms": 11, "paths": 5, "further_tops_looked_at": 13}}, "forms": [{"form": "A", "N": {"height_A": 0.14, "neighbours_A": {"Cu": [1.95, 1.95, 1.95, 1.96, 1.96, 1.96]}, "next_atom_beyond_those_A": 3.0, "Voronoi_volume_A3": 7.8, "Bader_charge_e": -1.22}, "over_the_lowest_form_eV": {"r²SCAN": 0.0}}, {"form": "B", "N": {"height_A": 1.16, "neighbours_A": {"Cu": [1.98, 1.99, 1.99, 2.0, 2.01, 2.01, 2.28]}, "next_atom_beyond_those_A": 2.61, "Voronoi_volume_A3": 7.4, "Bader_charge_e": -1.24}, "over_the_lowest_form_eV": {"r²SCAN": 0.02}}, {"form": "C", "N": {"height_A": 1.21, "neighbours_A": {"Cu": [1.98, 1.98, 1.99, 1.99, 1.99, 2.0]}, "next_atom_beyond_those_A": 2.39, "Voronoi_volume_A3": 7.4, "Bader_charge_e": -1.24}, "over_the_lowest_form_eV": {"r²SCAN": 0.03}}, {"form": "D", "N": {"height_A": 0.5, "neighbours_A": {"Cu": [1.9, 1.9, 1.9, 1.92, 1.93]}, "next_atom_beyond_those_A": 3.06, "Voronoi_volume_A3": 8.7, "Bader_charge_e": -1.15}, "over_the_lowest_form_eV": {"r²SCAN": 0.1}}, {"form": "E", "N": {"height_A": 2.41, "neighbours_A": {"Cu": [1.91, 1.91, 1.93, 1.93, 1.95, 1.95]}, "next_atom_beyond_those_A": 3.0, "Voronoi_volume_A3": 7.3, "Bader_charge_e": -1.25}, "over_the_lowest_form_eV": {"r²SCAN": 0.12}}, {"form": "F", "N": {"height_A": 3.0, "neighbours_A": {"Cu": [1.91, 1.91, 1.92, 1.92, 1.94, 2.04]}, "next_atom_beyond_those_A": 3.02, "Voronoi_volume_A3": 7.3, "Bader_charge_e": -1.24}, "over_the_lowest_form_eV": {"r²SCAN": 0.26}}], "lowest_form_over_the_lowest_state_of_N_here_eV": {"r²SCAN": 0.0, "PBEsol": 0.0, "RPBE": 0.0}, "main_hops": [{"hop": 1, "between_forms": ["A", "D"], "atoms_that_move_A": [["N", 1.54]], "N_at_the_top": {"height_A": 0.22, "neighbours_A": {"Cu": [1.87, 1.88, 1.99, 2.02, 2.11]}, "next_atom_beyond_those_A": 2.47, "Voronoi_volume_A3": 8.4, "Bader_charge_e": -1.16}, "top_over_its_two_ends_eV": {"r²SCAN": [0.34, 0.25]}, "top_over_the_lowest_form_eV": {"r²SCAN": 0.34}}, {"hop": 2, "between_forms": ["C", "B"], "atoms_that_move_A": [["N", 2.52]], "N_at_the_top": {"height_A": 0.97, "neighbours_A": {"Cu": [1.87, 1.88, 1.99, 2.01, 2.13]}, "next_atom_beyond_those_A": 2.47, "Voronoi_volume_A3": 8.4, "Bader_charge_e": -1.16}, "top_over_its_two_ends_eV": {"r²SCAN": [0.33, 0.34]}, "top_over_the_lowest_form_eV": {"r²SCAN": 0.37}}, {"hop": 3, "between_forms": ["E", "F"], "atoms_that_move_A": [["N", 2.31]], "N_at_the_top": {"height_A": 2.59, "neighbours_A": {"Cu": [1.85, 1.85, 2.08, 2.12, 2.13, 2.18]}, "next_atom_beyond_those_A": 2.62, "Voronoi_volume_A3": 8.3, "Bader_charge_e": -1.18}, "top_over_its_two_ends_eV": {"r²SCAN": [0.66, 0.52]}, "top_over_the_lowest_form_eV": {"r²SCAN": 0.78}}, {"hop": 4, "between_forms": ["B", "F"], "atoms_that_move_A": [["N", 2.52]], "N_at_the_top": {"height_A": 1.74, "neighbours_A": {"Cu": [1.84, 1.85, 1.94, 1.97]}, "next_atom_beyond_those_A": 2.28, "Voronoi_volume_A3": 8.6, "Bader_charge_e": -1.18}, "top_over_its_two_ends_eV": {"r²SCAN": [0.82, 0.59]}, "top_over_the_lowest_form_eV": {"r²SCAN": 0.84}}, {"hop": 5, "between_forms": ["C", "E"], "atoms_that_move_A": [["N", 3.05]], "N_at_the_top": {"height_A": 2.27, "neighbours_A": {"Cu": [1.81, 1.84, 1.85, 1.95]}, "next_atom_beyond_those_A": 2.41, "Voronoi_volume_A3": 8.4, "Bader_charge_e": -1.15}, "top_over_its_two_ends_eV": {"r²SCAN": [1.14, 1.06]}, "top_over_the_lowest_form_eV": {"r²SCAN": 1.18}}], "lowest_route_along_[1-10]": {"hops_in_a_repeat": 2, "repeat_A": {"[1-10]": 2.53, "[11-1]": 0.0}, "highest_hop": 1, "migration_barrier_eV": {"r²SCAN": 0.34, "PBEsol": 0.34, "RPBE": 0.32}}, "lowest_route_along_[11-1]": {"hops_in_a_repeat": 4, "repeat_A": {"[1-10]": 5.06, "[11-1]": 6.19}, "highest_hop": 5, "migration_barrier_eV": {"r²SCAN": 1.18, "PBEsol": 1.24, "RPBE": 0.97}}}], "result": {"in the perfect crystal": {"carried_in_r²SCAN_by": "N as an interstitial", "activation_energy_eV": {"r²SCAN": 1.08, "PBEsol": 1.08, "RPBE": 0.86}}, "along [1-10]": {"carried_in_r²SCAN_by": "N as an interstitial", "activation_energy_eV": {"r²SCAN": 0.34, "PBEsol": 0.34, "RPBE": 0.32}}, "along [11-1]": {"carried_in_r²SCAN_by": "N as an interstitial", "activation_energy_eV": {"r²SCAN": 1.18, "PBEsol": 1.24, "RPBE": 0.97}}, "segregation_energy_eV_negative_if_bound": {"r²SCAN": -0.39, "PBEsol": -0.39, "RPBE": -0.29}, "easiest_top_over_the_lowest_state_in_the_perfect_crystal_eV": {"r²SCAN": -0.04, "PBEsol": -0.04, "RPBE": 0.03}, "easiest_direction_less_the_perfect_crystal_eV": {"r²SCAN": -0.74, "PBEsol": -0.74, "RPBE": -0.54}, "agreement": "The methods agree on the sign. In r²SCAN, PBEsol and RPBE the activation energy is lower along the boundary. They span 0.20 eV, or 27% of the largest.", "with_the_segregation_energy_counted": {"about": "That difference plus the segregation energy is the change in the activation energy of the flux of N, while it's dilute and in equilibrium with the perfect crystal. A strongly bound one soon fills its sites, and then gains less.", "easiest_direction_less_the_perfect_crystal_eV": {"r²SCAN": -1.12, "PBEsol": -1.12, "RPBE": -0.83}, "agreement": "The methods agree on the sign. In r²SCAN, PBEsol and RPBE that flux has a lower activation energy along the boundary. They span 0.29 eV, or 26% of the largest."}, "log10_rates": {"about": "The common logarithm of (kT/h) exp(−E/kT), per second, with that activation energy as E. The prefactor is assumed, and entropies and correlation are left out, so it may be off by a few powers of ten.", "at_100_C": {"easiest direction": {"r²SCAN": 8.3, "PBEsol": 8.3, "RPBE": 8.6, "spread": 0.3}, "perfect crystal": {"r²SCAN": -1.7, "PBEsol": -1.7, "RPBE": 1.3, "spread": 3.0}}, "at_400_C": {"easiest direction": {"r²SCAN": 10.6, "PBEsol": 10.6, "RPBE": 10.8, "spread": 0.2}, "perfect crystal": {"r²SCAN": 5.1, "PBEsol": 5.1, "RPBE": 6.7, "spread": 1.6}}}}, "structures": {"of": "N as an interstitial, at the boundary, relaxed in r²SCAN", "cell_A": [[5.0567, 6.1932, 0.0], [-5.0567, 6.1932, 0.0], [0.0, 0.0, 42.5377]], "boundary_at_z_A": 21.27, "symbols": "Cu Cu Cu Cu Cu Cu Cu Cu Cu Cu Cu Cu Cu Cu Cu Cu Cu Cu Cu Cu Cu Cu Cu Cu Cu Cu Cu Cu Cu Cu Cu Cu Cu Cu Cu Cu Cu Cu Cu Cu Cu Cu Cu Cu Cu Cu Cu Cu Cu Cu Cu Cu Cu Cu Cu Cu Cu Cu Cu Cu Cu Cu Cu Cu Cu Cu Cu Cu Cu Cu Cu Cu Cu Cu Cu Cu Cu Cu Cu Cu Cu Cu Cu Cu Cu Cu Cu Cu Cu Cu Cu Cu Cu Cu Cu Cu Cu Cu Cu Cu Cu Cu Cu Cu Cu Cu Cu Cu Cu Cu Cu Cu Cu Cu Cu Cu Cu Cu Cu Cu Cu Cu Cu Cu Cu Cu Cu Cu Cu Cu Cu Cu Cu Cu Cu Cu Cu Cu Cu Cu Cu Cu Cu Cu Cu Cu Cu Cu Cu Cu Cu Cu Cu Cu Cu Cu Cu Cu Cu Cu Cu Cu Cu Cu Cu Cu Cu Cu Cu Cu Cu Cu Cu Cu Cu Cu Cu Cu Cu Cu Cu Cu Cu Cu Cu Cu Cu Cu Cu Cu Cu Cu Cu Cu Cu Cu Cu Cu Cu Cu Cu Cu Cu Cu Cu Cu Cu Cu Cu Cu Cu Cu Cu Cu Cu Cu Cu Cu Cu Cu Cu Cu Cu Cu Cu Cu Cu Cu Cu Cu Cu Cu N", "lowest_form_A": [[-1.26, 10.34, 0.87], [-2.53, 6.25, 0.92], [-2.53, 9.82, 40.98], [-1.26, 11.95, 41.42], [-1.26, 8.12, 42.4], [1.26, 4.15, 0.87], [0.0, 0.06, 0.92], [0.0, 3.63, 40.98], [1.26, 5.76, 41.42], [1.26, 1.93, 42.4], [1.26, 10.34, 0.87], [0.0, 6.25, 0.92], [0.0, 9.82, 40.98], [1.26, 11.95, 41.42], [1.26, 8.12, 42.4], [3.79, 10.34, 0.87], [2.53, 6.25, 0.92], [2.53, 9.82, 40.98], [3.79, 11.95, 41.42], [3.79, 8.12, 42.4], [-2.53, 8.51, 2.02], [-1.26, 6.56, 2.95], [-2.52, 10.66, 3.24], [-1.26, 8.69, 4.2], [-2.53, 6.63, 5.02], [-1.26, 10.75, 5.55], [-2.53, 8.71, 6.38], [-1.26, 6.63, 7.14], [-2.53, 10.76, 7.79], [-1.26, 8.7, 8.56], [-2.53, 6.63, 9.3], [-1.27, 10.76, 10.0], [-2.53, 8.69, 10.75], [-1.26, 6.62, 11.47], [-2.53, 10.75, 12.19], [-1.26, 8.68, 12.93], [-2.53, 6.62, 13.65], [-1.26, 10.74, 14.37], [-2.53, 8.68, 15.13], [-1.26, 6.62, 15.83], [-2.53, 10.74, 16.54], [-1.26, 8.67, 17.33], [-2.52, 6.61, 17.99], [-1.27, 10.71, 18.72], [-2.5, 8.69, 19.58], [-1.26, 6.57, 20.14], [-1.28, 10.24, 21.13], [-1.26, 8.08, 22.34], [-2.56, 12.16, 22.13], [-2.52, 10.03, 23.35], [-1.27, 12.07, 24.21], [-2.52, 7.95, 24.7], [-1.26, 9.97, 25.55], [-2.54, 12.04, 26.31], [-1.27, 7.9, 26.94], [-2.53, 9.96, 27.73], [-1.27, 12.02, 28.47], [-2.53, 7.89, 29.15], [-1.27, 9.94, 29.91], [-2.53, 12.0, 30.63], [-1.26, 7.87, 31.34], [-2.53, 9.92, 32.09], [-1.27, 11.98, 32.81], [-2.53, 7.85, 33.52], [-1.26, 9.91, 34.27], [-2.53, 11.97, 34.99], [-1.26, 7.84, 35.7], [-2.53, 9.89, 36.47], [-1.26, 11.95, 37.16], [-2.53, 7.82, 37.86], [-1.26, 9.87, 38.69], [-2.53, 11.92, 39.31], [-1.26, 7.8, 40.02], [0.0, 2.32, 2.02], [1.27, 0.36, 2.95], [0.0, 4.47, 3.24], [1.27, 2.5, 4.2], [0.0, 0.43, 5.02], [1.27, 4.56, 5.55], [0.0, 2.52, 6.38], [1.27, 0.44, 7.14], [0.0, 4.57, 7.79], [1.26, 2.51, 8.57], [0.0, 0.44, 9.3], [1.26, 4.57, 9.99], [0.0, 2.5, 10.75], [1.26, 0.43, 11.48], [-0.0, 4.56, 12.18], [1.26, 2.49, 12.94], [-0.0, 0.43, 13.65], [1.26, 4.55, 14.37], [-0.0, 2.49, 15.13], [1.26, 0.42, 15.82], [-0.0, 4.55, 16.56], [1.27, 2.48, 17.34], [-0.0, 0.41, 17.97], [1.26, 4.54, 18.73], [-0.0, 2.54, 19.56], [1.32, 0.36, 20.1], [1.27, 4.09, 21.13], [1.31, 1.9, 22.46], [-0.0, 5.98, 22.12], [-0.01, 3.86, 23.36], [1.26, 5.88, 24.2], [-0.0, 1.75, 24.74], [1.26, 3.78, 25.54], [-0.0, 5.85, 26.3], [1.27, 1.71, 26.95], [-0.0, 3.76, 27.72], [1.26, 5.83, 28.46], [-0.0, 1.69, 29.15], [1.26, 3.75, 29.9], [-0.0, 5.81, 30.63], [1.26, 1.67, 31.34], [-0.0, 3.73, 32.09], [1.26, 5.79, 32.81], [-0.0, 1.66, 33.52], [1.26, 3.71, 34.27], [0.0, 5.77, 34.99], [1.26, 1.64, 35.7], [0.0, 3.7, 36.47], [1.26, 5.75, 37.16], [0.0, 1.63, 37.86], [1.26, 3.68, 38.69], [0.0, 5.73, 39.31], [1.26, 1.61, 40.02], [0.0, 8.51, 2.02], [1.27, 6.56, 2.95], [0.0, 10.66, 3.24], [1.27, 8.69, 4.2], [0.0, 6.62, 5.02], [1.27, 10.75, 5.55], [0.0, 8.71, 6.38], [1.27, 6.63, 7.14], [0.0, 10.76, 7.79], [1.27, 8.7, 8.56], [0.0, 6.63, 9.3], [1.27, 10.76, 10.0], [0.0, 8.69, 10.74], [1.26, 6.63, 11.47], [-0.0, 10.75, 12.18], [1.26, 8.68, 12.93], [-0.0, 6.62, 13.65], [1.26, 10.74, 14.37], [-0.0, 8.68, 15.13], [1.26, 6.62, 15.83], [-0.0, 10.74, 16.55], [1.26, 8.67, 17.33], [-0.0, 6.62, 18.0], [1.26, 10.72, 18.72], [-0.0, 8.67, 19.63], [1.25, 6.57, 20.14], [1.27, 10.24, 21.13], [1.25, 8.08, 22.34], [-0.01, 12.09, 22.14], [-0.01, 10.02, 23.36], [1.26, 12.07, 24.21], [-0.0, 7.95, 24.69], [1.25, 9.97, 25.55], [-0.0, 12.04, 26.32], [1.26, 7.9, 26.94], [-0.0, 9.96, 27.73], [1.26, 12.02, 28.47], [-0.0, 7.88, 29.15], [1.26, 9.94, 29.91], [-0.0, 12.0, 30.63], [1.26, 7.87, 31.34], [-0.0, 9.92, 32.09], [1.26, 11.98, 32.81], [-0.0, 7.85, 33.52], [1.26, 9.91, 34.27], [0.0, 11.97, 34.99], [1.26, 7.83, 35.7], [0.0, 9.89, 36.47], [1.26, 11.95, 37.16], [0.0, 7.82, 37.86], [1.26, 9.88, 38.69], [0.0, 11.92, 39.31], [1.26, 7.8, 40.02], [2.53, 8.51, 2.02], [3.79, 6.56, 2.95], [2.53, 10.66, 3.24], [3.8, 8.69, 4.2], [2.53, 6.63, 5.02], [3.8, 10.75, 5.55], [2.53, 8.71, 6.38], [3.79, 6.63, 7.14], [2.53, 10.76, 7.79], [3.79, 8.7, 8.57], [2.53, 6.63, 9.3], [3.79, 10.76, 9.99], [2.53, 8.69, 10.75], [3.79, 6.62, 11.48], [2.53, 10.75, 12.19], [3.79, 8.68, 12.94], [2.53, 6.62, 13.65], [3.79, 10.74, 14.37], [2.52, 8.68, 15.13], [3.79, 6.62, 15.82], [2.52, 10.74, 16.54], [3.78, 8.68, 17.34], [2.51, 6.61, 17.99], [3.79, 10.73, 18.73], [2.49, 8.69, 19.58], [3.73, 6.54, 20.1], [3.77, 10.28, 21.13], [3.74, 8.1, 22.46], [2.54, 12.16, 22.13], [2.51, 10.03, 23.35], [3.79, 12.07, 24.2], [2.51, 7.95, 24.7], [3.78, 9.97, 25.54], [2.53, 12.04, 26.31], [3.78, 7.9, 26.95], [2.52, 9.96, 27.73], [3.79, 12.02, 28.46], [2.52, 7.88, 29.15], [3.79, 9.94, 29.9], [2.53, 12.0, 30.63], [3.79, 7.87, 31.34], [2.53, 9.92, 32.09], [3.79, 11.98, 32.81], [2.53, 7.85, 33.52], [3.79, 9.91, 34.27], [2.53, 11.97, 34.99], [3.79, 7.84, 35.7], [2.53, 9.89, 36.47], [3.79, 11.95, 37.16], [2.53, 7.82, 37.86], [3.79, 9.88, 38.69], [2.53, 11.92, 39.31], [3.79, 7.8, 40.02], [-0.01, 1.37, 21.12]], "top_of_the_easiest_route_A": [[-1.26, 10.34, 0.87], [-2.53, 6.25, 0.92], [-2.53, 9.82, 40.98], [-1.26, 11.95, 41.42], [-1.26, 8.12, 42.4], [1.26, 4.15, 0.87], [0.0, 0.06, 0.92], [0.0, 3.63, 40.98], [1.26, 5.76, 41.42], [1.26, 1.93, 42.4], [1.26, 10.34, 0.87], [0.0, 6.25, 0.92], [0.0, 9.82, 40.98], [1.26, 11.95, 41.42], [1.26, 8.12, 42.4], [3.79, 10.34, 0.87], [2.53, 6.25, 0.92], [2.53, 9.82, 40.98], [3.79, 11.95, 41.42], [3.79, 8.12, 42.4], [-2.53, 8.52, 2.02], [-1.27, 6.56, 2.95], [-2.53, 10.67, 3.24], [-1.27, 8.7, 4.2], [-2.54, 6.64, 5.02], [-1.27, 10.76, 5.55], [-2.54, 8.72, 6.38], [-1.28, 6.65, 7.14], [-2.55, 10.78, 7.78], [-1.28, 8.72, 8.56], [-2.55, 6.65, 9.3], [-1.29, 10.78, 9.99], [-2.56, 8.72, 10.74], [-1.29, 6.65, 11.47], [-2.56, 10.78, 12.18], [-1.3, 8.71, 12.92], [-2.56, 6.65, 13.65], [-1.3, 10.78, 14.36], [-2.56, 8.71, 15.11], [-1.3, 6.65, 15.84], [-2.57, 10.77, 16.55], [-1.3, 8.7, 17.34], [-2.58, 6.66, 18.0], [-1.31, 10.74, 18.73], [-2.54, 8.72, 19.55], [-1.28, 6.59, 20.14], [-1.25, 10.27, 21.13], [-1.19, 8.08, 22.34], [-2.52, 12.16, 22.12], [-2.46, 10.03, 23.38], [-1.23, 12.06, 24.2], [-2.46, 7.93, 24.8], [-1.21, 9.97, 25.56], [-2.49, 12.03, 26.3], [-1.21, 7.9, 26.97], [-2.49, 9.95, 27.73], [-1.23, 12.01, 28.46], [-2.49, 7.88, 29.17], [-1.23, 9.93, 29.91], [-2.5, 11.99, 30.63], [-1.23, 7.86, 31.35], [-2.5, 9.92, 32.09], [-1.24, 11.98, 32.81], [-2.5, 7.84, 33.53], [-1.24, 9.9, 34.28], [-2.51, 11.96, 34.99], [-1.25, 7.83, 35.7], [-2.51, 9.89, 36.47], [-1.25, 11.94, 37.16], [-2.51, 7.82, 37.87], [-1.25, 9.87, 38.69], [-2.52, 11.92, 39.31], [-1.25, 7.8, 40.02], [-0.0, 2.32, 2.02], [1.26, 0.37, 2.95], [-0.0, 4.48, 3.24], [1.26, 2.5, 4.2], [-0.01, 0.44, 5.02], [1.25, 4.57, 5.55], [-0.01, 2.53, 6.38], [1.25, 0.45, 7.14], [-0.02, 4.58, 7.79], [1.24, 2.53, 8.56], [-0.02, 0.46, 9.3], [1.24, 4.58, 9.99], [-0.03, 2.52, 10.74], [1.24, 0.46, 11.47], [-0.03, 4.58, 12.18], [1.23, 2.52, 12.93], [-0.04, 0.46, 13.64], [1.23, 4.58, 14.37], [-0.04, 2.52, 15.1], [1.22, 0.46, 15.81], [-0.04, 4.58, 16.55], [1.23, 2.52, 17.28], [-0.05, 0.44, 17.97], [1.22, 4.58, 18.73], [-0.14, 2.55, 19.38], [1.22, 0.44, 20.15], [1.27, 4.0, 21.18], [1.38, 1.8, 22.72], [0.02, 5.97, 22.12], [0.01, 3.84, 23.4], [1.29, 5.86, 24.19], [0.01, 1.74, 24.78], [1.3, 3.77, 25.55], [0.03, 5.84, 26.3], [1.3, 1.7, 26.98], [0.03, 3.76, 27.72], [1.29, 5.82, 28.45], [0.02, 1.68, 29.16], [1.29, 3.74, 29.9], [0.03, 5.8, 30.64], [1.29, 1.67, 31.35], [0.03, 3.72, 32.09], [1.29, 5.78, 32.81], [0.02, 1.65, 33.53], [1.29, 3.71, 34.28], [0.02, 5.77, 34.99], [1.28, 1.64, 35.7], [0.02, 3.7, 36.47], [1.28, 5.75, 37.16], [0.02, 1.62, 37.87], [1.28, 3.68, 38.69], [0.01, 5.73, 39.31], [1.28, 1.61, 40.02], [-0.0, 8.52, 2.02], [1.26, 6.56, 2.95], [-0.0, 10.67, 3.24], [1.26, 8.7, 4.2], [-0.01, 6.64, 5.01], [1.25, 10.76, 5.55], [-0.01, 8.72, 6.38], [1.25, 6.65, 7.14], [-0.02, 10.78, 7.79], [1.25, 8.72, 8.56], [-0.02, 6.65, 9.3], [1.24, 10.78, 9.99], [-0.03, 8.72, 10.74], [1.23, 6.65, 11.47], [-0.04, 10.78, 12.17], [1.23, 8.71, 12.92], [-0.04, 6.65, 13.65], [1.22, 10.78, 14.35], [-0.04, 8.71, 15.13], [1.22, 6.66, 15.83], [-0.05, 10.77, 16.54], [1.21, 8.72, 17.35], [-0.04, 6.65, 18.0], [1.2, 10.78, 18.75], [-0.04, 8.68, 19.64], [1.24, 6.57, 20.14], [1.26, 10.29, 21.12], [1.34, 8.09, 22.28], [0.0, 12.13, 22.14], [0.05, 10.01, 23.34], [1.3, 12.06, 24.21], [0.05, 7.94, 24.68], [1.31, 9.96, 25.53], [0.04, 12.03, 26.32], [1.3, 7.9, 26.93], [0.04, 9.95, 27.73], [1.3, 12.01, 28.48], [0.04, 7.88, 29.16], [1.3, 9.93, 29.91], [0.03, 11.99, 30.64], [1.29, 7.86, 31.35], [0.02, 9.92, 32.09], [1.29, 11.98, 32.82], [0.02, 7.84, 33.53], [1.28, 9.9, 34.28], [0.02, 11.96, 34.99], [1.28, 7.83, 35.7], [0.02, 9.89, 36.47], [1.28, 11.94, 37.16], [0.02, 7.82, 37.87], [1.27, 9.87, 38.69], [0.01, 11.92, 39.31], [1.28, 7.8, 40.02], [2.53, 8.52, 2.02], [3.79, 6.56, 2.95], [2.52, 10.67, 3.24], [3.79, 8.7, 4.2], [2.52, 6.64, 5.01], [3.78, 10.76, 5.55], [2.52, 8.72, 6.38], [3.78, 6.65, 7.14], [2.51, 10.78, 7.79], [3.77, 8.72, 8.56], [2.5, 6.65, 9.3], [3.77, 10.78, 9.99], [2.5, 8.72, 10.74], [3.76, 6.65, 11.47], [2.5, 10.78, 12.18], [3.76, 8.71, 12.92], [2.49, 6.65, 13.64], [3.75, 10.78, 14.37], [2.48, 8.71, 15.11], [3.75, 6.65, 15.81], [2.46, 10.78, 16.53], [3.72, 8.72, 17.28], [2.49, 6.65, 17.99], [3.71, 10.78, 18.68], [2.45, 8.69, 19.61], [3.74, 6.55, 20.11], [3.76, 10.33, 21.07], [3.88, 8.12, 22.19], [2.56, 12.15, 22.11], [2.57, 10.02, 23.32], [3.82, 12.07, 24.19], [2.57, 7.94, 24.63], [3.81, 9.96, 25.54], [2.56, 12.03, 26.33], [3.81, 7.9, 26.95], [2.56, 9.94, 27.73], [3.83, 12.01, 28.47], [2.56, 7.88, 29.16], [3.82, 9.93, 29.91], [2.56, 11.99, 30.64], [3.82, 7.86, 31.35], [2.55, 9.92, 32.09], [3.82, 11.98, 32.81], [2.55, 7.84, 33.53], [3.81, 9.9, 34.28], [2.55, 11.96, 34.99], [3.81, 7.83, 35.7], [2.54, 9.89, 36.47], [3.81, 11.94, 37.16], [2.54, 7.82, 37.87], [3.8, 9.87, 38.69], [2.54, 11.92, 39.31], [3.81, 7.8, 40.02], [0.59, 2.13, 21.05]]}, "notes_on_the_results": {"doubts": ["For N as an interstitial, at the boundary: at its highest point along [11-1] the two sides have sheared by 0.5 Å, which one defect couldn't do to a wide boundary, so that barrier may depend on the cell's width."]}, "run_times": ["search for forms and paths on the learned potential PET-MAD, 16 runs (108 to 233 atoms): 2 to 1,981 s each on 8 vCPUs (AMD EPYC, Intel Xeon).", "search for forms and paths on the learned potential PET-MAD, 2 runs (233 atoms): 143 to 3,943 s each on 16 vCPUs (Intel Xeon).", "force constants on the learned potential PET-MAD, from which DFT's optimiser starts, 11 runs (232 to 233 atoms): 79 to 320 s each on 8 vCPUs (AMD EPYC, Intel Xeon).", "r²SCAN relaxations of forms, paths and saddles in the DFT code, 14 runs (232 to 233 atoms): 13 to 752 s each on one H100.", "r²SCAN single point, with a search for lower electronic states, in the DFT code, 17 runs (108 to 233 atoms): 39 to 150 s each on one H100.", "PBEsol stresses of the perfect crystal, for its lattice, in the DFT code (1 atoms): 4 s on 16 vCPUs (AMD EPYC).", "PBEsol single point, with a search for lower electronic states, in the DFT code, 10 runs (108 to 233 atoms): 23 to 64 s each on one H100.", "RPBE stresses of the perfect crystal, for its lattice, in the DFT code (1 atoms): 5 s on 16 vCPUs (AMD EPYC).", "RPBE single point, with a search for lower electronic states, in the DFT code, 10 runs (108 to 233 atoms): 25 to 62 s each on one H100.", "r²SCAN relaxations of forms, paths and saddles in the DFT code, 5 runs (108 to 109 atoms): 190 to 2,265 s each on 8 vCPUs (AMD EPYC 9755).", "r²SCAN single point, with a search for lower electronic states, in the DFT code (108 atoms): 481 s on 16 vCPUs (AMD EPYC)."]}